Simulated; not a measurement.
{"property": "how strain changes a point defect's energies", "host": "wurtzite GaN", "formula": "GaN", "defect": "Al on a site of Ga", "symbol": "Al_Ga", "method": "Plane-wave PAW DFT, in a supercell of 156 sites with one k-point away from Γ, Gaussian smearing of 0.01 eV and no symmetry, at 0 K and without vibrations, dispersion or spin–orbit coupling. Each charge starts from its own lowest site, structure and spin, which a search of many sites, rebonded shapes and random moves had found in r²SCAN and HSE06, without strain and with an older build. HSE06 relaxed the atoms to 0.005 eV/Å without strain, and to 0.01 at each strain of the series. DD-r²SCAN and r²SCAN each moved the atoms again, without strain. Each method has its own lattice and elastic constants, and its cutoff's middle is 510 eV in HSE06, 570 eV in DD-r²SCAN and 570 eV in r²SCAN. DD-r²SCAN is a dielectric-dependent global hybrid on r²SCAN, whose 18.4% of exact exchange is the inverse of r²SCAN's optical permittivity. G₀W₀ gives only the slope of the host's gap, on r²SCAN's orbitals and lattice and among 6×6×2 k-points, and warned that its gap or screening isn't converged. Each relaxed cell was searched for lower electronic states. A strained one starts from the unstrained structure and magnetic order, so another form may come lower under strain. Dipoles come from the stress less the perfect supercell's, averaged over the defect's own symmetry.", "known_error": "Against measurements, and as a share of their mean size, HSE06 missed the volumes of 12 dopants in Si, Ge, GaAs and diamond by 20% on average, the pressure shifts of 16 levels in Si, Ge, GaAs and InP by 19%, and the traceless dipoles of 6 defects in Si and diamond by 26%, with every clear sign right. Most of those levels' shifts are largely the band's own. No other host was checked, and so no oxide or nitride.", "definitions": "Strain and stress are positive in tension. The conventional cell's a lies along x and its b in the plane of x and y, and tensors are listed as xx, yy, zz, yz, xz and xy. The elastic dipole is minus the formation energy's slope in the strain, with the atoms' chemical potentials fixed. The relaxation volume is that energy's slope in the pressure, where 1 Å³ is 6.24 meV/GPa. It's the crystal's change of volume at a fixed number of sites. An atom's listed neighbours are only its nearest, and may leave out bonds that are over about a tenth longer. Under biaxial strain the crystal is a film on the named plane with a free face, and under uniaxial stress a bar along the named direction with free sides, both by linear elasticity. The values hold only for the printed form and its copies under the host's symmetry. Any form on an unlike site or along an unlike bond (basal instead of along c, or the reverse) wasn't strained, though it can lie close in energy and have slopes of the other sign.", "notes": [], "host_crystal": {"space_group": "P6_3mc", "a_b_c_Å": {"HSE06": [3.185, 3.185, 5.178], "DD-r²SCAN": [3.171, 3.171, 5.157], "r²SCAN": [3.184, 3.184, 5.184]}, "volume_per_atom_Å3": {"HSE06": 11.37, "DD-r²SCAN": 11.23, "r²SCAN": 11.38}, "bulk_modulus_GPa": {"HSE06": 199, "DD-r²SCAN": 209, "r²SCAN": 196}, "elastic_constants_in_HSE06_GPa": {"C11": 368, "C12": 134, "C13": 96, "C33": 402, "C44": 101, "C66": 117}, "band_gap_eV": {"HSE06": 3.22, "DD-r²SCAN": 3.81, "r²SCAN": 2.37}, "gap_under_pressure_meV_per_GPa": {"HSE06": 38.6, "DD-r²SCAN": 37.6, "r²SCAN": 35.7, "G₀W₀": 46.2}}, "states": [{"charge": 0, "net_spin_μB": 0, "structure_in_HSE06": {"point_group_within_0.1_Å": "3m", "in_words": "One Al has 4 N at 1.90 Å, and lies on a site of Ga, which in the perfect crystal has 4 neighbours at a mean 1.95 Å.", "nearest_atoms_Å": ["Al 0.00 0.00 0.00", "N 1.55 -0.90 -0.61", "N 0.00 0.00 1.90", "N 0.00 1.79 -0.61", "N -1.55 -0.90 -0.61"]}, "Bader_charges_and_volumes_in_HSE06": "Al +2.48 e and 3.9 Å³; the perfect host's Ga +1.69 e and 9.1 Å³; the perfect host's N -1.69 e and 13.7 Å³", "elastic_dipole_eV": {"HSE06": [-2.4, -2.4, -2.8, 0.0, 0.0, 0.0], "DD-r²SCAN": [-2.4, -2.4, -2.7, 0.0, 0.0, 0.0], "r²SCAN": [-2.3, -2.3, -2.6, 0.0, 0.0, 0.0]}, "relaxation_volume_Å3": {"HSE06": -2.0, "DD-r²SCAN": -1.9, "r²SCAN": -2.0}, "slopes_of_the_formation_energy": {"meV_per_%_of_biaxial_strain": {"(0 0 1)": {"HSE06": 35, "DD-r²SCAN": 34, "r²SCAN": 34}}, "meV_per_%_of_strain_under_uniaxial_stress": {"[1 0 0]": {"HSE06": 12, "DD-r²SCAN": 11, "r²SCAN": 11}}}}], "agreement_of_the_methods": "Each of the defect's volumes and slopes has 3 methods. Of the 3 that aren't close to zero, they agree on every sign, and their range is a median 5% of the largest size.", "series_in_HSE06": {"hydrostatic_pressure": {"volume_change_%": [-1.5, 0.0, 1.5], "pressure_GPa": [3.09, 0.0, -2.88], "band_gap_eV": [3.341, 3.225, 3.11], "charge_0": {"change_in_formation_energy_meV": [-39, 0, 37], "mean_distance_from_Al_to_its_4_nearest_N_Å": [1.888, 1.898, 1.907]}}, "biaxial_strain_on_(0 0 1)": {"strain_%": [-2.0, -1.0, 0.0, 1.0, 2.0], "stress_GPa": [-9.77, -4.71, 0.0, 4.37, 8.4], "volume_change_per_unit_strain": 1.52, "band_gap_eV": [3.321, 3.282, 3.225, 3.094, 2.944], "charge_0": {"change_in_formation_energy_meV": [-74, -36, 0, 34, 67], "mean_distance_from_Al_to_its_4_nearest_N_Å": [1.878, 1.888, 1.898, 1.908, 1.918]}}, "uniaxial_stress_along_[1 0 0]": {"strain_%": [-1.0, 0.0, 1.0], "stress_GPa": [-3.15, 0.0, 3.02], "volume_change_per_unit_strain": 0.52, "band_gap_eV": [3.206, 3.225, 3.166], "charge_0": {"change_in_formation_energy_meV": [-12, 0, 12], "mean_distance_from_Al_to_its_4_nearest_N_Å": [1.894, 1.898, 1.901]}}}, "run_times": ["HSE06 relaxation and search for lower states of the perfect supercell, in the DFT code (156 atoms): 30 s on one H200.", "HSE06 relaxation and search for lower states, in the DFT code (156 atoms): 27 s on one H100.", "HSE06 relaxations and searches for lower states under strain of the perfect supercell, in the DFT code, 3 runs (156 atoms): 46 to 88 s each on one H200.", "HSE06 relaxations and searches for lower states under strain, in the DFT code (156 atoms): 153 s on one H200.", "DD-r²SCAN relaxation and search for lower states of the perfect supercell, in the DFT code (156 atoms): 40 s on one H200.", "DD-r²SCAN relaxation and search for lower states, in the DFT code (156 atoms): 41 s on one H200.", "r²SCAN relaxation and search for lower states of the perfect supercell, in the DFT code (156 atoms): 181 s on 8 vCPUs (AMD EPYC).", "r²SCAN relaxation and search for lower states, in the DFT code (156 atoms): 139 s on 8 vCPUs (AMD EPYC)."]}